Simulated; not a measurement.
{"reaction": "CoCl2 + Al(C2H5)3 → Co(C2H5)Cl + Al(C2H5)2Cl", "what": "Exchange of ligands in the gas: Cl on Co changes places with C2H5 on the Al of Al(C2H5)3.", "about": "One reaction of two uncharged molecules in the gas. The first is a precursor for atomic layer or chemical vapour deposition, a fragment of one or the product of its earlier exchanges, and the other a co-reactant, etchant, by-product or radical that it may meet. Such reactions run where doses overlap, and are only analogues of those on a surface. The reaction was listed by rule, so the same pair may react faster in another way, and its molecules may never have been made. Each is taken as a monomer, though some, such as BH3 and many of Al's, dimerise. Formulas show which atoms are joined, and no multiple bonds.", "method": {"program": "PySCF 2.15.1, in Gaussian basis sets with density fitting. Elements beyond Kr have scalar-relativistic core potentials, and lighter ones no relativity.", "search": "The learned potential OrbMol-v2 searched each molecule's shapes, conformers and spins. It sought the path from random guesses with the bonds half made, and by drawing the free molecules together, and followed each saddle down on both sides. Isomers of one complex are taken to interconvert freely.", "structures": "The lowest few forms of each molecule and the lowest path's saddles were relaxed in ωB97X-D3(BJ), in def2-TZVP with def2-SVP on C and H. So were that path's intermediates, and the reactants' complex and the deepest one where the potential binds them by over 34 kJ/mol, in one whole spin. That functional also gave the harmonic vibrations (by finite differences), the dipoles, the Mayer bond orders and the Hirshfeld charges, whose free atoms are spherical, spin-restricted Hartree–Fock ones.", "energies": "Single points on those structures in def2-TZVPD, with no counterpoise correction. ωB97M-V is the main method, and each molecule has the spin that is lowest in it. Open shells are unrestricted, and so is a singlet saddle, pair's complex or molecule with a partly filled d shell, where ωB97X-D3(BJ) finds that lower. Those states were tested for stability only in that functional, from which the others start. The d⁰ molecules of Cr, Ru and Os were tested too, unless a doubt says otherwise, but are taken as open shells only where all four functionals prefer that by 8 kJ/mol or more, since exact exchange favours it. Other singlet molecules are restricted and untested. r²SCAN has no exact exchange, and usually puts barriers too low. Spin–orbit coupling is left out, but for the levels of free O, OH and halogen atoms, which are from separate first-order PBE0 runs in our DFT code.", "CCSD(T)": "On restricted Hartree–Fock orbitals with a frozen core, in def2-TZVPP, plus MP2's change on going to def2-QZVPP. It isn't extrapolated to a complete basis. Transition metals' outer s and p shells, and the d shells of Ga to Br and In to I, are correlated in these valence bases with no counterpoise correction, which overbinds their saddles and complexes (by up to 26 kJ/mol, or 39%, in a few tests in MP2).", "thermal_terms": "Ideal gases at 1 bar, of rigid rotors with unscaled harmonic vibrations, each in one conformer. The entropy of modes under about 100 cm⁻¹ is damped by Grimme's formula. All the methods share these terms.", "rates": "Transition-state theory from the free reactants over each saddle, with Eckart's tunnelling. That is in series with their meeting, as hard spheres 5 Å across, and with the products' parting, by detailed balance with such a meeting (or for a single product, with its falling apart at kT/h). They're forward rates, in the limit of high pressure, with any complex in a steady state. An error of 10 kJ/mol changes one eightfold at 300 °C. The shared entropies' error can be tenfold too, and isn't in the spread."}, "known_errors": ["Against measurements on small molecules, ωB97M-V missed three of our five marks. Its reaction enthalpies are off by 7 kJ/mol on average (8%) in 27 cases with no transition metal, which passed, and by 20 (24%) in 14 with one, which missed. Its 16 rates of abstraction are off threefold on average, which passed. Its 12 other rates are off twentyfold, and their changes between like cases by 106%, which missed. The worst are its only two of transition metals: Ti(NMe2)4 with NH3 is ten million times too slow, for no known reason, and Fe(CO)4 with H2, which changes spin, 20,000 times too fast. Its 20 activation energies are off by 7 kJ/mol (42%), which missed. In that order CCSD(T), which lacks that Ti case, is off by 6%, 16%, elevenfold, eightfold and 21%. Four more cases have no calculated rate. Nearly all the rates are of silanes and germanes, and none is of Mo, W, Ru, Rh or Ir, nor of an exchange between centres, a silylation, an addition to an oxo or a transfer of O.", "In 47 random cases with a rate, most of them small, a separate search from other random starts gave one over ten times higher in 1 (2%), by 300,000 times, and over ten times lower in 2.", "DFT refines only the potential's lowest saddle for a stage, unless that fails. "], "molecules": {"CoCl2": {"spin": "quartet", "reacting_bonds": ["Co–Cl 2.09 Å, order 1.13"], "charges_e": ["Co +0.44"], "dipole_D": 0.0, "symmetry_number": 2}, "Al(C2H5)3": {"spin": "singlet", "reacting_bonds": ["Al–C 1.96 Å, order 1.03"], "charges_e": ["Al +0.57"], "dipole_D": 0.0, "symmetry_number": 3}, "Co(C2H5)Cl": {"spin": "quartet", "reacting_bonds": ["Co–C 1.95 Å, order 1.02"], "charges_e": ["Co +0.49"], "dipole_D": 2.92, "symmetry_number": 1}, "Al(C2H5)2Cl": {"spin": "singlet", "reacting_bonds": ["Al–Cl 2.11 Å, order 1.14"], "charges_e": ["Al +0.56"], "dipole_D": 2.16, "symmetry_number": 2}}, "reaction_enthalpy_at_298_K_kJ_mol": {"ωB97M-V": -6.2, "PW6B95-D3(BJ)": -11.3, "PBE0-D3(BJ)": -14.4, "r²SCAN-D4": -13.2, "CCSD(T)": -12.0, "range": "8.2 kJ/mol, 72% of their mean size", "signs": "agree"}, "of_which_zero_point_kJ_mol": -0.1, "reaction_entropy_at_298_K_J_mol_K": 25.0, "ωB97M-V_reaction_free_energy_at_1_bar_kJ_mol": {"100 °C": -15.9, "200 °C": -19.0, "300 °C": -22.0, "400 °C": -25.1}, "paths": [{"whole_spin": "quartet", "tries": 112, "path": "The lowest found. A lower one may exist.", "stages": [{"no_saddle_in_DFT": "On the potential the free reactants can fall together into an intermediate with both the old and the new bonds with no barrier. ωB97X-D3(BJ) single points at 24 places on that approach, from +7 to -152 kJ/mol over those molecules in their lowest spins, rise by 7 kJ/mol, so there may be a barrier of up to about that, but a search from their top found no saddle of this reaction."}, {"no_barrier": "On the potential the free products can fall together into an intermediate with both the old and the new bonds with no barrier. ωB97X-D3(BJ) single points at 27 places on that approach, from +8 to -157 kJ/mol over those molecules in their lowest spins, show none over 4 kJ/mol, though one between two of them wouldn't show, and that functional and basis tend to bind more than ωB97M-V does."}], "lowest_complexes_found": [{"what": "the products' complex", "enthalpy_over_the_free_reactants_at_298_K_kJ_mol": {"ωB97M-V": -161.3, "PW6B95-D3(BJ)": -171.5, "PBE0-D3(BJ)": -169.4, "r²SCAN-D4": -176.2, "range": "14.9 kJ/mol, 9% of their mean size", "signs": "agree"}, "entropy_at_298_K_J_mol_K": -162.3, "parting": ["Co–Cl 2.33 Å, order 0.54", "Al–C 4.88 Å, order 0.00"], "forming": ["Co–C 1.96 Å, order 1.06", "Al–Cl 2.30 Å, order 0.60"], "other_bonds_between_the_two": ["Cl–Al 2.30 Å, order 0.60"], "charge_on_the_first_reactants_atoms_e": 0.1, "spin_on_them": 2.79}, {"what": "an intermediate with both the old and the new bonds", "enthalpy_over_the_free_reactants_at_298_K_kJ_mol": {"ωB97M-V": -133.2, "PW6B95-D3(BJ)": -147.1, "PBE0-D3(BJ)": -144.4, "r²SCAN-D4": -148.4, "range": "15.2 kJ/mol, 11% of their mean size", "signs": "agree"}, "entropy_at_298_K_J_mol_K": -163.5, "parting": ["Co–Cl 2.41 Å, order 0.47", "Al–C 2.05 Å, order 0.72"], "forming": ["Co–C 2.27 Å, order 0.41", "Al–Cl 2.26 Å, order 0.71"], "other_bonds_between_the_two": ["Co–Al 2.40 Å, order 0.22", "Co–C 2.28 Å, order 0.40"], "charge_on_the_first_reactants_atoms_e": -0.14, "spin_on_them": 2.8}]}], "rates": {"no_saddle": "The methods enter only by the reaction's free energy, so their agreement says nothing of the rate's error.", "°C": [100, 200, 300, 400], "log10_rate_constant_cm3_per_molecule_and_s": {"ωB97M-V": [-9.6, -9.5, -9.5, -9.4], "PW6B95-D3(BJ)": [-9.5, -9.5, -9.5, -9.4], "PBE0-D3(BJ)": [-9.5, -9.5, -9.5, -9.4], "r²SCAN-D4": [-9.5, -9.5, -9.5, -9.4], "CCSD(T)": [-9.5, -9.5, -9.5, -9.4], "range": [0.1, 0.0, 0.0, 0.0]}, "ωB97M-V_log10_chance_per_collision": [0.0, 0.0, 0.0, 0.0], "ωB97M-V_limited_at_300_°C_by": "the reactants' meeting, so this is only a ceiling, and the need to line up can make the real rate far lower"}, "doubts": ["Some of these results are doubtful; see the notes after them."], "notes_on_the_results": {"doubts": ["A stage of the quartet path has no saddle in DFT, and its rate takes that stage to be no bottleneck.", "At 100 °C and 1 bar a complex's free energy in ωB97M-V is 85 kJ/mol under both the free reactants' and the products'. So once collisions have cooled it the pair can be held there, and the products may come far more slowly than this rate, which counts only free reactants."]}, "run_times": ["search over shapes, conformers and spins, with the learned potential OrbMol-v2, 4 runs (3 to 22 atoms): 10 to 98 s each on 4 vCPUs (AMD EPYC, Intel Xeon).", "ωB97X-D3(BJ) relaxations and vibrations, and single points in four functionals, in PySCF (3 atoms): 1,022 s on 16 vCPUs (AMD EPYC).", "ωB97X-D3(BJ) relaxations and vibrations, and single points in four functionals, in PySCF, 3 runs (9 to 22 atoms): 462 to 856 s each on 8 vCPUs (AMD EPYC).", "search for a reaction's path, with the learned potential OrbMol-v2 (25 atoms): 981 s on 16 vCPUs (AMD EPYC).", "ωB97X-D3(BJ) single points along a path, and a saddle search from its top, in PySCF (25 atoms): 23,922 s on 16 vCPUs (AMD EPYC).", "ωB97X-D3(BJ) single points along a path, in PySCF (25 atoms): 7,364 s on 16 vCPUs (AMD EPYC).", "ωB97X-D3(BJ) relaxation of a complex, its vibrations, and single points in four functionals, in PySCF, 3 runs (25 atoms): 4,601 to 7,860 s each on 16 vCPUs (AMD EPYC, Intel Xeon).", "CCSD(T) in a triple-zeta basis, and MP2 in that and a quadruple-zeta one, in PySCF (3 atoms): 379 s on 8 vCPUs (AMD EPYC).", "CCSD(T) in a triple-zeta basis, and MP2 in that and a quadruple-zeta one, in PySCF (22 atoms): 1,993 s on 32 vCPUs (AMD EPYC).", "CCSD(T) in a triple-zeta basis, and MP2 in that and a quadruple-zeta one, in PySCF, 2 runs (9 to 16 atoms): 795 to 2,067 s each on 16 vCPUs (AMD EPYC)."]}